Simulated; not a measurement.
{"material": "amorphous Ge₂₃Si₁₃Te₄₂.₂Se₂₁.₈", "family": "chalcogenide glasses", "design": {"Ge": 23, "As": 0, "Sb": 0, "Si": 13, "Ga": 0, "chalcogens": {"Te": 66, "Se": 34}}, "nominal_atomic_percent": {"Ge": 23, "Si": 13, "Te": 42.24, "Se": 21.76}, "method": "One small cell of this glass, which a learned potential quenched from the melt. r²SCAN-D3 in the DFT code relaxed the atoms without spin, in a cell whose volume the potential had set, and HSE06 was run on the result. A gap lies between a cell's highest filled and lowest empty levels at Γ. The gap without tail states leaves about four orbitals per hundred atoms out of each band. The formation energy is from the elements' crystals, with no correction. The quench is many orders of magnitude faster than any real melt's, and the glass has no hydrogen or pores, so a deposited film may be denser or lighter. This composition may crystallise or unmix when it is really melted. In tests r²SCAN-D3 lowered the potential's resting cells by 20 to 75 meV/atom, so the potential's structures are approximate.", "check_against_measurements": "None of these values has been checked against measurements.", "atoms_in_the_cell": {"Ge": 18, "Se": 17, "Si": 10, "Te": 33}, "shows_crystalline_order": false, "formation_energy_ev_per_atom": -0.077, "r2scan_gap_ev": 0.782, "r2scan_gap_without_tail_states_ev": 1.21, "hse06_gap_ev": 1.158, "hse06_gap_without_tail_states_ev": 1.616, "relaxation": {"converged": true, "steps": 17, "energy_change_ev": -1.849, "largest_force_left_ev_per_angstrom": 0.049}, "structure_from_the_learned_potential": {"cubic_cell_side_angstrom": 13.788, "positions_angstrom": {"Ge": [[6.604, 3.346, 7.161], [9.104, 4.485, 4.681], [13.386, 7.803, 9.338], [6.083, 3.499, 1.966], [2.953, 12.641, 1.732], [9.471, 3.243, 0.6], [1.251, 9.024, 6.597], [3.529, 9.762, 4.282], [0.752, 3.741, 4.857], [6.619, 5.92, 10.441], [3.143, 4.53, 1.088], [7.195, 0.127, 0.14], [8.991, 13.346, 7.366], [6.038, 10.933, 2.401], [1.552, 5.491, 12.043], [13.676, 9.531, 0.494], [6.486, 6.256, 13.041], [13.275, 4.953, 13.551]], "Se": [[7.984, 2.813, 3.313], [3.259, 3.896, 12.56], [11.96, 12.317, 3.597], [13.7, 12.533, 10.995], [8.556, 13.015, 4.922], [9.869, 9.525, 4.05], [9.905, 11.562, 11.335], [11.29, 10.209, 0.509], [10.649, 3.515, 12.148], [13.195, 3.785, 6.944], [12.363, 2.267, 9.755], [13.421, 8.881, 2.896], [2.892, 4.185, 6.121], [6.383, 12.369, 12.229], [0.463, 12.015, 1.124], [12.149, 6.922, 12.449], [6.102, 13.341, 2.206]], "Si": [[7.959, 12.505, 10.599], [3.031, 7.704, 9.993], [12.471, 0.657, 11.373], [13.781, 1.887, 8.025], [10.303, 11.585, 4.969], [0.86, 13.16, 12.979], [10.224, 5.741, 12.137], [11.62, 10.224, 2.74], [10.292, 13.753, 11.918], [3.144, 1.97, 6.472]], "Te": [[3.657, 9.92, 1.61], [13.203, 13.754, 6.557], [6.619, 2.653, 13.291], [5.763, 3.587, 9.627], [5.247, 6.069, 1.77], [1.536, 5.718, 9.337], [1.483, 0.998, 4.741], [6.52, 8.901, 12.684], [11.372, 5.428, 3.815], [7.909, 9.666, 1.121], [8.907, 6.12, 0.491], [7.948, 6.776, 4.998], [13.609, 1.613, 13.405], [5.939, 10.404, 4.958], [8.619, 1.153, 10.432], [9.809, 0.175, 0.613], [1.72, 9.726, 9.135], [1.048, 5.877, 1.768], [10.975, 11.45, 7.381], [5.361, 7.834, 9.105], [5.491, 1.169, 6.148], [2.362, 1.484, 8.82], [9.206, 3.234, 6.968], [2.893, 7.467, 5.316], [11.852, 3.336, 2.157], [5.711, 5.374, 5.725], [7.136, 11.65, 8.425], [9.164, 6.404, 9.96], [3.314, 13.314, 12.935], [3.732, 2.454, 2.549], [12.766, 7.839, 6.723], [2.81, 7.791, 12.486], [1.663, 11.242, 5.296]]}}, "structure_relaxed_by_dft": {"cubic_cell_side_angstrom": 13.788, "positions_angstrom": {"Ge": [[6.526, 3.607, 6.965], [9.008, 4.513, 4.331], [0.063, 8.588, 9.921], [6.122, 3.378, 1.732], [2.837, 12.593, 1.795], [9.804, 2.726, 0.797], [1.312, 9.613, 6.776], [3.652, 9.81, 4.461], [0.892, 4.169, 5.335], [6.653, 5.742, 10.559], [3.098, 4.53, 0.808], [7.174, 0.023, 0.031], [8.466, 13.61, 7.226], [6.07, 10.905, 2.332], [1.611, 5.718, 11.903], [0.083, 9.508, 0.912], [6.711, 6.512, 12.996], [13.403, 4.959, 13.274]], "Se": [[7.718, 2.685, 3.356], [3.233, 3.946, 12.316], [11.769, 12.323, 3.474], [13.531, 12.058, 11.199], [8.327, 13.043, 4.75], [9.866, 9.56, 4.289], [9.856, 11.374, 11.158], [11.368, 9.793, 0.672], [10.834, 3.29, 12.29], [13.16, 3.806, 7.294], [11.838, 1.35, 9.364], [13.51, 8.956, 3.323], [3.023, 4.213, 6.772], [6.376, 12.295, 12.151], [0.341, 12.168, 1.283], [12.096, 6.81, 12.266], [5.881, 13.302, 1.985]], "Si": [[7.917, 12.383, 10.453], [3.322, 7.886, 9.964], [12.417, 0.282, 11.27], [13.609, 1.687, 7.968], [10.146, 11.752, 4.973], [0.851, 12.987, 12.991], [10.256, 5.471, 12.243], [11.615, 10.096, 2.889], [10.237, 13.499, 11.895], [3.076, 1.957, 6.763]], "Te": [[3.68, 9.836, 1.778], [13.079, 0.049, 6.119], [6.767, 2.537, 13.101], [5.755, 3.551, 9.493], [5.303, 5.926, 1.459], [1.528, 6.231, 9.229], [1.455, 1.467, 4.812], [6.595, 9.122, 12.609], [11.37, 4.981, 3.309], [8.007, 9.714, 1.098], [8.89, 5.941, 0.541], [7.732, 6.728, 4.527], [0.026, 1.556, 12.863], [6.097, 10.543, 4.907], [8.568, 1.044, 10.522], [9.774, 13.628, 0.622], [2.385, 10.138, 9.201], [1.186, 6.103, 1.513], [10.806, 12.116, 7.377], [5.709, 7.807, 9.217], [5.469, 1.226, 6.449], [2.089, 1.122, 8.929], [9.123, 3.522, 6.746], [2.667, 7.715, 5.664], [11.908, 2.417, 2.55], [5.438, 5.389, 5.356], [6.908, 11.556, 8.386], [9.163, 6.246, 10.113], [3.288, 12.901, 12.958], [3.732, 2.529, 2.362], [12.768, 8.833, 7.416], [2.967, 7.928, 12.444], [2.023, 11.67, 5.305]]}}, "run_times": ["a learned potential's quench at 0.5 K/ps in LAMMPS, 4 melts to a run, 4 runs (400 atoms): 7,112 to 7,381 s each on 4 vCPUs (AMD EPYC).", "a learned potential's quench of 6 small cells in LAMMPS (78 atoms): 236 s on 4 vCPUs (AMD EPYC).", "r²SCAN-D3 relaxation, 6 runs (78 to 79 atoms): 113 to 259 s each on 16 vCPUs (AMD EPYC, Intel Xeon).", "r²SCAN-D3 single point, 6 runs (78 to 79 atoms): 10 to 17 s each on 16 vCPUs (AMD EPYC, Intel Xeon).", "HSE06 single point, 6 runs (78 to 79 atoms): 30 to 50 s each on 16 vCPUs (AMD EPYC)."]}